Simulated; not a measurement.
{"title": "Electromigration barriers: the Al antisite with a vacancy in ZrAl", "crystal": {"formula": "ZrAl", "structure": "CrB type", "space group": "Cmcm (63)", "r²SCAN conventional cell's edges in Å, and its angles": [3.369, 10.904, 4.275, 90.0, 90.0, 90.0]}, "method": "Plane-wave PAW DFT in our DFT code, in a periodic cell of 96 sites, at the perfect crystal's lattice at 0 K, with no spin–orbit coupling or zero-point energy. The learned potential PET-MAD proposed the starting structures, and gives none of the values. Structures and vibrations are r²SCAN's, without spin, with 0.25 eV of Gaussian smearing and k-points about 0.24 Å⁻¹ apart. Energies are single points on an interpolated mesh that is three times as fine, extrapolated from 0.15 eV of smearing to none, each with a search for lower electronic and magnetic states at 0.37 Å⁻¹. PBEsol and RPBE take those structures, scaled to their own volumes of the crystal. The smooth cutoff's middle is 360 eV in r²SCAN and 360 eV in the others. Each energy is corrected to zero pressure, by r²SCAN's stress and bulk modulus. The vibrations of form 2, form 3 and the saddle of hop 17 were run separately, in 17 minutes on an H100, and aren't among its listed runs.", "lab_check": "This method missed its lab check. The main method differed from the measured values of 12 energies of vacancies' formation and migration by 12% on average; 5 elements' activation energies of self-diffusion by 3% on average; 5 elements' diffusion coefficients at high temperatures by a factor of 6.9 on average (all too low); 7 tracers' activation energies in compounds by 27% on average (5 too high); and 4 tracers' diffusion coefficients in compounds by a factor of 110 on average (all too low). Those are in Al, Co, Cu, Mo, MoSi2, Ni2Si, Ni3Al, NiAl, TiAl and W, and we found no firm value for Ru, Rh or Ir. Only the compounds' tracers were outside our limits. Compounds were taken as exactly stoichiometric, though a slight excess of one element can move their energies by more than these misses.", "our_tests": "In r²SCAN, in five or six crystals of high symmetry, cells of over twice the size moved 24 single defects' formation energies by 2% on average (0.13 eV at most), and 10 vacancies' barriers by 2% (0.08 eV). One of those cells' 9 searches for an interstitial missed its lowest form, by 0.2 eV. Denser k-points moved such energies by under 1% on average, and prefactors by up to threefold. A second search, on another potential, repeated 20 of 20 defects' barriers, and VASP's single points differed on 13 by under 1% on average (0.04 eV at most). A search can still miss a lower form or route. ", "about": "As this defect travels it carries 1 Al atom with it and 2 Zr atoms the other way. A migration barrier is the highest saddle of the lowest route found on which the defect advances without end, over the lowest form that has the same atoms, which needn't lie on that route. How much it carries depends on its number too, so the activation energy adds its formation energy, with atoms taken from or given to the bulk. That is an effective energy at 300 °C, with the chemical potentials that the bulk's single defects set at the exact composition. Rates are from classical harmonic transition-state theory, with the forms in equilibrium with each other, and are poor for barriers under about 0.15 eV. All methods use r²SCAN's vibrations of all the free atoms, in which any mode under 1.0 THz counts as that, but for a saddle's unstable one. Diffusion is that of a walk on the listed hops. A hop with no prefactor of its own takes that of r²SCAN's limiting one, and a form with no vibrations of its own takes the entropy of r²SCAN's lowest. The walk's count of parallel paths can be threefold off. The temperatures stand for a working chip, an accelerated test and the hottest step in making its wiring, at zero pressure. The current's force isn't calculated here. Lengths are in Å, volumes in Å³, charges in e and moments in μB. Bader charges are rough, and are left out where the program found their basins unstable. In r²SCAN the Al antisite with a vacancy rests at 0 K as Al vacancy and 2 × Al on Zr's site, which is 0.11 eV lower, and its barrier counts from there.", "search": {"about": "The potential tried hops of near atoms of either element into an empty site, and of two in a chain where one alone fell back. The defect had to stay within about 5 Å across, with at most three further misplaced atoms or empty sites. It sought no saddle over 7 eV. r²SCAN screened the likely hops by single points, and refined the lowest routes by climbing-image elastic bands.", "on the potential": {"forms": 455, "elastic bands": 463}, "in r²SCAN": {"single points": 56, "relaxations": 17, "elastic bands": 18}}, "effective formation energy of its lowest form, eV": {"r²SCAN": 4.0, "PBEsol": 3.65, "RPBE": 3.6, "spread": "0.40 eV, or 11% of their mean size"}, "binding energy of form 1 against its parts far apart (Al vacancy and 2 × Al on Zr's site), in eV, positive if bound": {"r²SCAN": 0.9, "PBEsol": 0.84, "RPBE": 0.79}, "supercell": [[-10.1082, 0.0, 8.5506], [-10.1082, 0.0, -8.5506], [0.0, -10.9038, 8.5506]], "perfect crystal, in r²SCAN": {"Al": {}, "Zr": {}}, "forms, with energies over each method's lowest": [{"form": 1, "energy, eV": {"r²SCAN": 0.0, "PBEsol": 0.0, "RPBE": 0.02}, "in r²SCAN": {"parts": [{"part": "Al vacancy", "neighbours": {"Al": "1 at 2.52, 1 at 2.54, 1 at 2.98, 1 at 3.29, 1 at 3.35, 1 at 3.44", "Zr": "2 at 2.81, 1 at 2.89, 1 at 2.92, 1 at 2.97"}, "neighbours in the perfect cell": {"Al": "2 at 2.64, 2 at 3.37", "Zr": "4 at 2.89, 1 at 2.94, 2 at 3.02"}}, {"part": "Al on Zr's site", "neighbours": {"Al": "1 at 2.72, 1 at 2.86, 1 at 2.89, 1 at 2.91, 1 at 3.09, 1 at 3.21", "Zr": "1 at 3.11, 1 at 3.16, 1 at 3.19, 1 at 3.22, 1 at 3.29, 1 at 3.36"}}, {"part": "Al on Zr's site", "neighbours": {"Al": "1 at 2.68, 1 at 2.84, 1 at 2.86, 2 at 2.88, 1 at 3.30", "Zr": "4 at 3.13 to 3.15, 1 at 3.26, 1 at 3.35"}}], "the parts' distances from each other, from an antisite's lattice site": [2.89, 3.02, 4.08], "structure": {"elements, in order": "Al49Zr46", "positions": [[-6.7484, -4.7668, -1.0705], [-16.8645, -6.2513, 5.3349], [-15.3712, -10.1215, 11.7915], [-15.1381, -0.7653, 1.0589], [-13.4708, -4.6603, 7.4777], [-13.4757, -6.2102, 5.3395], [-11.8623, -10.1221, 7.4886], [-11.8626, -0.7806, -3.196], [-11.7402, -10.1359, 11.7564], [-11.8434, -0.7824, 1.0639], [-1.6361, -10.127, 7.4793], [-11.7187, -0.7849, 5.3394], [-10.1066, -4.6789, 3.2036], [-10.0974, -6.2178, 1.0715], [-10.0974, -4.7092, 7.4854], [-10.0755, -6.2566, 5.3461], [-10.1031, -4.6391, 11.759], [-10.117, -6.2431, 9.6319], [-6.7092, -8.8639, 5.4026], [-8.1643, -0.6908, -3.1064], [-8.4301, -10.1453, 11.7563], [-8.2047, -0.7217, 0.9776], [-18.5913, -10.1405, 7.4752], [-8.4807, -0.7714, 5.3489], [-6.7364, -4.6672, 3.1922], [-6.7433, -6.2454, 1.0849], [-6.7464, -4.6559, 7.4841], [-6.7523, -6.1472, 5.3478], [-16.8603, -4.6992, 3.2124], [-6.7527, -6.2057, 9.6109], [-5.1352, -10.0856, 7.4535], [-5.26, -0.8208, -3.1876], [-5.0736, -10.1347, 11.76], [-5.2767, -0.7895, 1.0218], [-15.1005, -10.1293, 7.4723], [-15.1127, -0.7685, -3.203], [-3.3596, -4.675, 3.2113], [-13.4647, -6.2311, 9.6189], [-13.4909, -4.7098, -1.0651], [-3.3757, -6.2517, 5.3518], [-13.4576, -4.6553, 3.1975], [-13.4607, -6.2554, 1.0704], [-11.818, -10.1322, 3.2139], [-1.6133, -0.7855, 1.0751], [-10.0738, -4.6401, -1.0718], [-10.0791, -6.1893, -3.2142], [-8.2199, -10.1186, 3.2513], [-18.5691, -0.7642, 1.0568], [-6.6934, -2.0897, -1.0654], [-16.8588, -9.2035, 5.3561], [-5.0665, -7.2039, 3.2294], [-15.1674, -3.7191, 1.0681], [-3.4599, -1.6667, -1.0875], [-13.4834, -9.1223, 5.32], [-11.7617, -7.2109, 7.4703], [-11.7852, -3.7096, -3.1867], [-11.7966, -7.1983, 11.7755], [-11.7791, -3.7086, 1.045], [-11.7659, -7.183, -1.0803], [-11.786, -3.7188, 5.3508], [-10.0429, -1.7386, 3.118], [-10.0656, -9.1567, 1.1298], [-10.0939, -1.7931, 7.4784], [-10.0452, -9.2359, 5.3681], [-10.0077, -1.6527, -5.2305], [-10.07, -9.2163, 9.5797], [-8.4139, -7.2101, 7.4906], [-8.3868, -3.6601, -3.1938], [-8.4241, -7.209, 11.7466], [-8.4037, -3.6773, 1.0578], [-8.4384, -7.2114, -1.0678], [-8.4314, -3.7035, 5.3429], [-6.7505, -1.7359, 3.3097], [-16.851, -9.1828, 9.5174], [-16.8481, -1.6971, -1.0711], [-16.8615, -1.8212, 3.0658], [-6.761, -9.0779, 9.7077], [-5.0961, -7.2007, 7.4762], [-15.1749, -3.7342, 5.3453], [-15.1712, -7.1881, 3.2019], [-5.0536, -3.7168, 1.0511], [-15.1615, -7.1919, 7.4763], [-5.0495, -3.7044, 5.3451], [-3.4218, -1.7312, 3.1301], [-13.5199, -9.159, 9.6999], [-13.5048, -1.793, -1.0658], [-3.4428, -9.2461, 5.3304], [-13.5476, -1.678, 3.2786], [-3.4209, -9.2283, 9.579], [-11.7728, -7.2064, 3.2197], [-11.8003, -3.7077, 9.6116], [-10.0137, -1.64, -1.0763], [-10.0895, -9.1174, 13.8886], [-8.406, -7.2095, 3.2249], [-8.4222, -3.7107, 9.612]]}}}, {"form": 2, "energy, eV": {"r²SCAN": 0.04, "PBEsol": 0.02, "RPBE": 0.0}, "in r²SCAN": {"parts": ["Al vacancy", "Al on Zr's site", "Al on Zr's site"], "the parts' distances from each other, from an antisite's lattice site": [5.19, 2.94, 4.28], "its vibrations' entropy over form 1's, with thermal expansion, in k": 0.6, "its share of these defects at 300 °C": 0.23}}, {"form": 3, "energy, eV": {"r²SCAN": 0.05, "PBEsol": 0.0, "RPBE": 0.0}, "in r²SCAN": {"parts": ["Al vacancy", "Al on Zr's site", "Al on Zr's site"], "the parts' distances from each other, from an antisite's lattice site": [2.94, 3.02, 5.71], "its vibrations' entropy over form 1's, with thermal expansion, in k": 0.6, "its share of these defects at 300 °C": 0.18}}, {"form": 4, "energy, eV": {"r²SCAN": 0.11, "PBEsol": 0.18, "RPBE": 0.1}, "in r²SCAN": {"parts": ["Zr vacancy", "Al on Zr's site"], "the parts' distances from each other, from an antisite's lattice site": [4.08]}}, {"form": 5, "energy, eV": {"r²SCAN": 0.23, "PBEsol": 0.22, "RPBE": 0.21}, "in r²SCAN": {"parts": ["Al vacancy", "Al on Zr's site", "Al on Zr's site"], "the parts' distances from each other, from an antisite's lattice site": [3.02, 5.24, 4.28]}}, {"form": 6, "energy, eV": {"r²SCAN": 0.24, "PBEsol": 0.32, "RPBE": 0.22}, "in r²SCAN": {"parts": ["Zr vacancy", "Al on Zr's site"], "the parts' distances from each other, from an antisite's lattice site": [3.37]}}, {"form": 7, "energy, eV": {"r²SCAN": 0.25, "PBEsol": 0.32, "RPBE": 0.23}, "in r²SCAN": {"parts": ["Zr vacancy", "Al on Zr's site"], "the parts' distances from each other, from an antisite's lattice site": [4.28]}}, {"form": 8, "energy, eV": {"r²SCAN": 0.26, "PBEsol": 0.25, "RPBE": 0.25}, "in r²SCAN": {"parts": ["Al vacancy", "Al on Zr's site", "Al on Zr's site"], "the parts' distances from each other, from an antisite's lattice site": [2.89, 5.24, 4.08]}}, {"form": 9, "energy, eV": {"r²SCAN": 0.32, "PBEsol": 0.38, "RPBE": 0.28}, "in r²SCAN": {"parts": ["Zr vacancy", "Al on Zr's site"], "the parts' distances from each other, from an antisite's lattice site": [5.71]}}, {"form": 10, "energy, eV": {"r²SCAN": 0.51, "PBEsol": 0.52, "RPBE": 0.42}, "in r²SCAN": {"parts": ["Zr vacancy", "Al on Zr's site"], "the parts' distances from each other, from an antisite's lattice site": [5.29]}}, {"form": 11, "energy, eV": {"r²SCAN": 0.52, "PBEsol": 0.57, "RPBE": 0.47}, "in r²SCAN": {"parts": ["Zr vacancy", "Al on Zr's site"], "the parts' distances from each other, from an antisite's lattice site": [5.44]}}, {"form": 12, "energy, eV": {"r²SCAN": 0.54, "PBEsol": 0.49, "RPBE": 0.48}, "in r²SCAN": {"parts": ["Al vacancy", "Al on Zr's site", "Al on Zr's site"], "the parts' distances from each other, from an antisite's lattice site": [2.89, 2.89, 5.44]}}, {"form": 13, "energy, eV": {"r²SCAN": 0.6, "PBEsol": 0.53, "RPBE": 0.52}, "in r²SCAN": {"parts": ["Al vacancy", "Al on Zr's site", "Al on Zr's site"], "the parts' distances from each other, from an antisite's lattice site": [2.89, 3.02, 5.29]}}, {"form": 14, "energy, eV": {"r²SCAN": 0.63, "PBEsol": 0.44, "RPBE": 0.55}, "in r²SCAN": {"parts": ["Al vacancy", "Al on Zr's site", "Al on Zr's site", "Al on Zr's site", {"part": "Zr on Al's site", "moment": -0.23}], "the parts' distances from each other, from an antisite's lattice site": [2.89, 2.89, 3.02, 2.64, 4.28, 4.08, 5.24, 4.08, 3.02, 2.89], "other atoms far off any site, with that distance": [["Zr", 0.71]]}}, {"form": 15, "energy, eV": {"r²SCAN": 1.29, "PBEsol": 1.1, "RPBE": 1.16}, "in r²SCAN": {"parts": ["Al vacancy", "Al on Zr's site", "Al on Zr's site", "Al on Zr's site", "Zr on Al's site"], "the parts' distances from each other, from an antisite's lattice site": [3.02, 5.24, 2.89, 4.28, 4.28, 4.08, 5.24, 4.08, 3.02, 2.89], "other atoms far off any site, with that distance": [["Zr", 0.64]]}}, {"form": 16, "energy, eV": {"r²SCAN": 1.47, "PBEsol": 1.2, "RPBE": 1.32}, "in r²SCAN": {"parts": ["Al vacancy", "Al on Zr's site", "Al on Zr's site", "Al on Zr's site", "Zr on Al's site"], "the parts' distances from each other, from an antisite's lattice site": [2.89, 2.89, 3.02, 4.28, 4.28, 4.08, 5.24, 4.08, 3.02, 2.89]}}, {"form": 17, "energy, eV": {"r²SCAN": 1.56, "PBEsol": 1.43, "RPBE": 1.42}, "in r²SCAN": {"parts": ["Zr vacancy", "Al on Zr's site", "Al on Zr's site", "Zr on Al's site"], "the parts' distances from each other, from an antisite's lattice site": [4.08, 4.28, 3.02, 4.08, 2.89, 5.24], "other atoms far off any site, with that distance": [["Zr", 0.99]]}}], "hops, with energies likewise": [{"hop": 1, "from form": 4, "to form": 1, "moves": ["Al goes 2.78 Å, from Al's site to Zr's site"], "saddle, eV": {"r²SCAN": 0.72, "PBEsol": 0.66, "RPBE": 0.6}}, {"hop": 2, "from form": 1, "to form": 1, "moves": ["Al goes 2.38 Å, from Al's site to Al's site"], "saddle, eV": {"r²SCAN": 0.7, "PBEsol": 0.59, "RPBE": 0.61}}, {"hop": 3, "from form": 10, "to form": 13, "moves": ["Al goes 2.66 Å, from Al's site to Zr's site"], "saddle, eV": {"r²SCAN": 0.87, "PBEsol": 0.78, "RPBE": 0.73}}, {"hop": 4, "from form": 11, "to form": 12, "moves": ["Al goes 2.88 Å, from Al's site to Zr's site"], "saddle, eV": {"r²SCAN": 0.9, "PBEsol": 0.85, "RPBE": 0.78}}, {"hop": 5, "from form": 8, "to form": 1, "moves": ["Al goes 2.5 Å, from Al's site to Al's site"], "saddle, eV": {"r²SCAN": 0.86, "PBEsol": 0.74, "RPBE": 0.75}}, {"hop": 6, "from form": 6, "to form": 6, "moves": ["Al goes 3.27 Å, from Zr's site to Zr's site"], "saddle, eV": {"r²SCAN": 0.98, "PBEsol": 1.05, "RPBE": 0.88}}, {"hop": 7, "from form": 5, "to form": 7, "moves": ["Al goes 3.31 Å along about ⟨2-10⟩, from Zr's site to Al's site"], "saddle, eV": {"r²SCAN": 1.31, "PBEsol": 1.33, "RPBE": 1.23}}, {"hop": 8, "from form": 14, "to form": 15, "moves": ["Al goes 2.16 Å, from Al's site to Al's site"], "saddle, eV": {"r²SCAN": 1.35, "PBEsol": 1.11, "RPBE": 1.19}}, {"hop": 9, "from form": 1, "to form": 4, "moves": ["Al goes 3.28 Å along about ⟨2-10⟩, from Zr's site to Al's site"], "saddle, eV": {"r²SCAN": 1.46, "PBEsol": 1.46, "RPBE": 1.35}}, {"hop": 10, "from form": 13, "to form": 10, "moves": ["Al goes 3.5 Å along about ⟨2-10⟩, from Zr's site to Al's site"], "saddle, eV": {"r²SCAN": 1.58, "PBEsol": 1.56, "RPBE": 1.45}}, {"hop": 11, "from form": 17, "to form": 8, "moves": ["Zr goes 2.34 Å along about ⟨110⟩, from off the sites to Zr's site"], "saddle, eV": {"r²SCAN": 1.63, "PBEsol": 1.49, "RPBE": 1.48}}, {"hop": 12, "from form": 4, "to form": 9, "moves": ["Zr goes 3.42 Å, from Zr's site to Zr's site"], "saddle, eV": {"r²SCAN": 1.7, "PBEsol": 1.64, "RPBE": 1.53}, "r²SCAN Vineyard prefactor from form 1, THz": 3.6}, {"hop": 13, "from form": 16, "to form": 14, "moves": ["Al goes 2.62 Å along about ⟨100⟩, from Al's site to Al's site"], "saddle, eV": {"r²SCAN": 1.64, "PBEsol": 1.36, "RPBE": 1.46}}, {"hop": 14, "from form": 6, "to form": 11, "moves": ["Zr goes 3.34 Å, from Zr's site to Zr's site"], "saddle, eV": {"r²SCAN": 1.81, "PBEsol": 1.76, "RPBE": 1.62}, "r²SCAN Vineyard prefactor from form 1, THz": 4.5}, {"hop": 15, "from form": 9, "to form": 10, "moves": ["Zr goes 3.46 Å, from Zr's site to Zr's site"], "saddle, eV": {"r²SCAN": 1.86, "PBEsol": 1.79, "RPBE": 1.66}, "r²SCAN Vineyard prefactor from form 1, THz": 4.8}, {"hop": 16, "from form": 15, "to form": 5, "moves": ["Al goes 2.87 Å, from Zr's site to Al's site", "Zr goes 2.45 Å, from Al's site to Zr's site"], "saddle, eV": {"r²SCAN": 1.89, "PBEsol": 1.62, "RPBE": 1.65}}, {"hop": 17, "from form": 7, "to form": 6, "moves": ["Zr goes 3.51 Å, from Zr's site to Zr's site"], "saddle, eV": {"r²SCAN": 2.02, "PBEsol": 1.96, "RPBE": 1.82}, "r²SCAN Vineyard prefactor from form 1, THz": 6.2}, {"hop": 18, "from form": 16, "to form": 17, "moves": ["Al goes 2.77 Å, from Zr's site to Al's site"], "saddle, eV": {"r²SCAN": 2.15, "PBEsol": 1.88, "RPBE": 1.88}, "r²SCAN Vineyard prefactor from form 1, THz": 11.0}], "directions": {"along a": {"the hops in one period of r²SCAN's route, each in some orientation and sense": [14, 4, 4, 14, 6, 14, 4, 4, 14, 6], "limiting hop": {"r²SCAN": 14, "PBEsol": 14, "RPBE": 14}, "migration barrier, eV": {"r²SCAN": 1.81, "PBEsol": 1.76, "RPBE": 1.62, "spread": "0.19 eV, or 11% of their mean size"}, "form 1 isn't on this route, whose barrier from its own lowest form is, in eV": {"r²SCAN": 1.57, "PBEsol": 1.44, "RPBE": 1.4}, "each method's limiting saddle over the plain Al antisite with a vacancy, eV": {"r²SCAN": 1.71, "PBEsol": 1.58, "RPBE": 1.52}, "activation energy, with its formation, eV": {"r²SCAN": 5.82, "PBEsol": 5.41, "RPBE": 5.22, "spread": "0.60 eV, or 11% of their mean size"}, "r²SCAN migration volume": 8.3, "rates": {"r²SCAN unstable mode, i THz": 1.9, "r²SCAN Vineyard prefactor from form 1, in the fixed cell, THz": 4.5, "prefactor with thermal expansion, as used, THz": 27.0, "prefactor in a method with another limiting hop or lowest form, from r²SCAN's vibrations of those, with thermal expansion, as used, THz": {"PBEsol": 15.0, "RPBE": 15.0}, "log10 of the passages over one such saddle each way, per second, over the number of defects in the lowest form": {"100 °C": {"r²SCAN": -11.1, "PBEsol": -10.6, "RPBE": -8.7, "spread": 2.4}, "300 °C": {"r²SCAN": -2.5, "PBEsol": -2.3, "RPBE": -1.1, "spread": 1.4}, "400 °C": {"r²SCAN": -0.1, "PBEsol": 0.0, "RPBE": 1.0, "spread": 1.1}}}, "log10 of the defect's own diffusion coefficient at 300 °C, in cm²/s": {"r²SCAN": -18.5, "PBEsol": -18.1, "RPBE": -16.9}, "limiting saddle, in r²SCAN": {"moving atoms": [{"element": "Zr", "off the straight line": 0.03, "neighbours": {"Al": "1 at 2.69, 1 at 2.72, 1 at 3.07, 1 at 3.22", "Zr": "2 at 3.05, 1 at 3.41, 1 at 3.52"}}], "structure": {"elements, in order": "Al49Zr46", "positions": [[-6.9653, -4.7003, -1.1105], [-17.0022, -6.1951, 5.3289], [-15.0636, -10.1124, 11.7185], [-15.0262, -0.7528, 1.0257], [-13.4809, -4.6633, 7.4415], [-13.4708, -6.2203, 5.3208], [-11.7886, -10.2064, 7.4485], [-11.5848, -0.8938, -3.2708], [-11.7949, -10.1444, 11.7416], [-11.8274, -0.8193, 1.044], [-1.6518, -10.1237, 7.4913], [-11.7698, -0.7673, 5.3431], [-10.1585, -4.662, 3.2045], [-10.0925, -6.163, 1.0479], [-10.1604, -4.7038, 7.4638], [-10.1161, -6.2423, 5.3298], [-10.343, -4.8604, 11.6517], [-10.2183, -6.317, 9.5583], [-8.167, -10.0241, 7.5391], [-7.9358, -0.67, -3.0277], [-8.4175, -10.1339, 11.7735], [-8.196, -0.7585, 1.0615], [-18.5694, -10.1854, 7.5124], [-8.4201, -0.7755, 5.3574], [-6.7294, -4.6814, 3.1914], [-6.7715, -6.2409, 1.0573], [-6.7291, -4.6274, 7.4856], [-6.7337, -6.181, 5.3356], [-17.0257, -4.5781, 3.2653], [-6.7527, -6.1403, 9.6421], [-5.1635, -10.1124, 7.5088], [-5.1461, -0.7542, -3.1788], [-5.0636, -10.1197, 11.8012], [-5.1822, -0.7751, 1.093], [-15.1623, -10.083, 7.4739], [-15.2037, -0.7558, -3.1745], [-3.3872, -4.6781, 3.1854], [-13.4784, -6.2183, 9.5775], [-13.5872, -4.7013, -1.0482], [-3.4531, -6.2564, 5.3522], [-13.4398, -4.6688, 3.1864], [-13.5049, -6.2651, 1.0783], [-11.662, -10.1402, 3.2264], [-1.5211, -0.7923, 1.1027], [-9.8716, -4.573, -1.1901], [-10.0418, -6.1965, -3.2267], [-8.5246, -10.2088, 3.2422], [-18.8378, -0.8821, 1.1998], [-6.6549, -2.0133, -0.9221], [-16.8845, -9.1473, 5.3527], [-5.0617, -7.1884, 3.1641], [-15.1884, -3.6895, 1.1125], [-3.4327, -1.698, -1.0389], [-13.4216, -9.2077, 5.3223], [-11.8129, -7.2537, 7.4168], [-11.8596, -3.8003, -3.1518], [-11.8543, -7.2454, 11.7877], [-11.7576, -3.7403, 0.9687], [-11.7667, -7.1098, -1.0952], [-11.8017, -3.6918, 5.3406], [-10.0608, -1.7105, 3.1569], [-10.1103, -9.0658, 1.0294], [-10.1013, -1.7815, 7.4184], [-10.0025, -9.195, 5.4688], [-9.1594, -2.8104, -4.1691], [-10.0573, -9.27, 9.5626], [-8.4126, -7.1241, 7.4904], [-8.4756, -7.22, 11.6758], [-8.4232, -3.6772, 1.1363], [-8.4493, -7.2941, -1.0214], [-8.4411, -3.7244, 5.338], [-6.7406, -1.7616, 3.2914], [-16.8951, -9.2583, 9.6638], [-16.8923, -1.6906, -0.9733], [-6.684, -9.0479, 5.2063], [-16.765, -1.6528, 3.0706], [-6.7008, -9.0195, 9.7532], [-5.1143, -7.2053, 7.5086], [-15.2196, -3.7004, 5.3437], [-15.2265, -7.1216, 3.2535], [-5.0807, -3.7341, 1.0094], [-15.2215, -7.1227, 7.4274], [-5.0636, -3.6815, 5.3246], [-3.3786, -1.7175, 3.2036], [-13.4321, -9.1272, 9.5657], [-13.4641, -1.7661, -1.1407], [-3.3909, -9.2029, 5.3884], [-13.494, -1.7521, 3.2617], [-3.3567, -9.2536, 9.6484], [-11.7827, -7.2057, 3.1951], [-11.8266, -3.6894, 9.5691], [-9.92, -1.6583, -1.0497], [-10.1036, -9.1617, 13.9027], [-8.4403, -7.1924, 3.192], [-8.509, -3.7671, 9.6051]]}}}, "along b": {"the hops in one period of r²SCAN's route, each in some orientation and sense": [18, 11, 5, 2, 5, 11, 18, 13, 8, 16, 7, 17, 6, 17, 7, 16, 8, 13], "limiting hop": {"r²SCAN": 18, "PBEsol": 17, "RPBE": 18}, "migration barrier, eV": {"r²SCAN": 2.15, "PBEsol": 1.96, "RPBE": 1.88, "spread": "0.26 eV, or 13% of their mean size"}, "each method's limiting saddle over the plain Al antisite with a vacancy, eV": {"r²SCAN": 2.04, "PBEsol": 1.78, "RPBE": 1.78}, "activation energy, with its formation, eV": {"r²SCAN": 6.15, "PBEsol": 5.61, "RPBE": 5.48, "spread": "0.67 eV, or 12% of their mean size"}, "r²SCAN migration volume": 4.8, "rates": {"r²SCAN unstable mode, i THz": 3.0, "r²SCAN Vineyard prefactor from form 1, in the fixed cell, THz": 11.0, "prefactor with thermal expansion, as used, THz": 30.0, "prefactor in a method with another limiting hop or lowest form, from r²SCAN's vibrations of those, with thermal expansion, as used, THz": {"PBEsol": 22.0, "RPBE": 17.0}, "log10 of the passages over one such saddle each way, per second, over the number of defects in the lowest form": {"100 °C": {"r²SCAN": -15.5, "PBEsol": -13.2, "RPBE": -12.2, "spread": 3.3}, "300 °C": {"r²SCAN": -5.4, "PBEsol": -3.9, "RPBE": -3.3, "spread": 2.1}, "400 °C": {"r²SCAN": -2.6, "PBEsol": -1.4, "RPBE": -0.9, "spread": 1.7}}}, "log10 of the defect's own diffusion coefficient at 300 °C, in cm²/s": {"r²SCAN": -20.8, "PBEsol": -19.3, "RPBE": -18.7}, "limiting saddle, in r²SCAN": {"moving atoms": [{"element": "Al", "off the straight line": 0.19, "neighbours": {"Al": "1 at 2.68, 1 at 2.70, 1 at 3.06, 1 at 3.37", "Zr": "1 at 2.81, 1 at 2.94, 1 at 3.10, 1 at 3.32"}}], "structure": {"elements, in order": "Al49Zr46", "positions": [[-6.7103, -4.8042, -1.0879], [-16.8039, -6.2706, 5.3204], [-15.342, -10.1266, 11.8197], [-15.0909, -0.7783, 1.0646], [-13.527, -4.6586, 7.49], [-13.4553, -6.2126, 5.3429], [-11.8829, -10.088, 7.4518], [-11.8511, -0.7408, -3.2266], [-11.8634, -10.1037, 11.8212], [-11.8325, -0.7525, 1.0875], [-1.5797, -10.1274, 7.5055], [-11.7025, -0.764, 5.3604], [-10.1205, -4.6691, 3.2198], [-10.0972, -6.2124, 1.0739], [-10.0678, -4.7219, 7.4896], [-10.1191, -6.2426, 5.35], [-10.1128, -4.6671, 11.7358], [-10.0305, -6.2608, 9.6131], [-6.7082, -8.8614, 5.4334], [-8.2257, -0.8304, -3.2067], [-8.3373, -10.0911, 11.8257], [-6.0777, 1.4403, -0.1847], [-18.6322, -10.1312, 7.5059], [-8.4701, -0.7587, 5.3926], [-6.7223, -4.7183, 3.2057], [-6.693, -6.2798, 1.0843], [-6.7675, -4.6523, 7.4957], [-6.7609, -6.1395, 5.3568], [-16.8234, -4.7332, 3.1854], [-6.7319, -6.2657, 9.5921], [-8.4927, -10.0737, 7.3713], [-5.2948, -0.7267, -3.119], [-5.3964, -10.0964, 11.6018], [-5.045, -0.7675, 0.9794], [-15.0371, -10.1584, 7.4783], [-15.1427, -0.7608, -3.2136], [-3.3846, -4.6516, 3.1915], [-13.5504, -6.203, 9.6292], [-13.3918, -4.673, -1.0744], [-3.2659, -6.242, 5.3192], [-13.4514, -4.6452, 3.2034], [-13.4484, -6.2225, 1.075], [-11.8059, -10.1296, 3.1839], [-1.6403, -0.7866, 1.0719], [-10.1213, -4.6576, -1.0815], [-10.1642, -6.2008, -3.2076], [-8.1794, -10.1219, 3.242], [-18.5562, -0.7582, 1.0734], [-6.7076, -2.1548, -1.16], [-16.8457, -9.1955, 5.4807], [-5.0525, -7.2264, 3.2912], [-15.1433, -3.7348, 1.0374], [-3.4007, -1.6844, -1.1372], [-13.5704, -9.149, 5.2138], [-11.803, -7.1661, 7.5157], [-11.7733, -3.657, -3.2393], [-11.7792, -7.1926, 11.702], [-11.7561, -3.6704, 1.075], [-11.7925, -7.2208, -1.0406], [-11.7973, -3.7025, 5.3868], [-10.0224, -1.6892, 3.1532], [-10.0435, -9.1468, 1.1687], [-10.0933, -1.8066, 7.5121], [-10.035, -9.2091, 5.2724], [-10.0356, -1.691, -5.2852], [-10.1191, -9.2098, 9.6395], [-8.3684, -7.2354, 7.4498], [-8.3983, -3.7763, -3.2399], [-8.4328, -7.1827, 11.8105], [-8.3857, -3.757, 1.0448], [-8.4275, -7.1893, -1.0844], [-8.4362, -3.6983, 5.3556], [-6.7598, -1.8126, 3.3606], [-16.8165, -9.2157, 9.5058], [-16.8413, -1.69, -1.0437], [-16.823, -1.8365, 3.0615], [-7.9703, -11.6036, 9.5734], [-4.9882, -7.0487, 7.4214], [-15.1877, -3.7077, 5.3302], [-15.1232, -7.1897, 3.1968], [-5.1415, -3.6457, 1.0468], [-15.1279, -7.2399, 7.4574], [-5.0381, -3.7245, 5.3728], [-3.4242, -1.6882, 3.1647], [-13.5207, -9.1466, 9.6981], [-13.4538, -1.7859, -1.0822], [-3.5209, -9.2604, 5.5036], [-13.5487, -1.6729, 3.3171], [-3.4072, -9.1894, 9.5619], [-11.7812, -7.2077, 3.2013], [-11.7868, -3.7363, 9.592], [-10.0192, -1.6467, -1.078], [-10.0812, -9.1115, 13.8681], [-8.4031, -7.2075, 3.2358], [-8.4168, -3.6922, 9.6262]]}}}, "along c": {"the hops in one period of r²SCAN's route, each in some orientation and sense": [12, 12, 1, 9, 12, 12, 1, 9], "limiting hop": {"r²SCAN": 12, "PBEsol": 12, "RPBE": 12}, "migration barrier, eV": {"r²SCAN": 1.7, "PBEsol": 1.64, "RPBE": 1.53, "spread": "0.17 eV, or 10% of their mean size"}, "each method's limiting saddle over the plain Al antisite with a vacancy, eV": {"r²SCAN": 1.59, "PBEsol": 1.46, "RPBE": 1.43}, "activation energy, with its formation, eV": {"r²SCAN": 5.7, "PBEsol": 5.3, "RPBE": 5.13, "spread": "0.57 eV, or 11% of their mean size"}, "r²SCAN migration volume": 7.1, "rates": {"r²SCAN unstable mode, i THz": 2.1, "r²SCAN Vineyard prefactor from form 1, in the fixed cell, THz": 3.6, "prefactor with thermal expansion, as used, THz": 16.0, "prefactor in a method with another limiting hop or lowest form, from r²SCAN's vibrations of those, with thermal expansion, as used, THz": {"PBEsol": 9.0, "RPBE": 9.1}, "log10 of the passages over one such saddle each way, per second, over the number of defects in the lowest form": {"100 °C": {"r²SCAN": -9.7, "PBEsol": -9.2, "RPBE": -7.7, "spread": 2.0}, "300 °C": {"r²SCAN": -1.7, "PBEsol": -1.5, "RPBE": -0.5, "spread": 1.2}, "400 °C": {"r²SCAN": 0.5, "PBEsol": 0.6, "RPBE": 1.5, "spread": 1.0}}}, "log10 of the defect's own diffusion coefficient at 300 °C, in cm²/s": {"r²SCAN": -17.8, "PBEsol": -17.5, "RPBE": -16.4}, "limiting saddle, in r²SCAN": {"moving atoms": [{"element": "Zr", "off the straight line": 0.03, "neighbours": {"Al": "1 at 2.64, 1 at 2.66, 1 at 3.01, 1 at 3.16", "Zr": "1 at 2.99, 1 at 3.02, 1 at 3.37"}}], "structure": {"elements, in order": "Al49Zr46", "positions": [[-6.7309, -4.7565, -1.0893], [-16.7909, -6.2515, 5.3319], [-15.373, -10.0927, 11.8291], [-15.1505, -0.7687, 1.0845], [-13.5017, -4.6495, 7.4545], [-13.5448, -6.2065, 5.3249], [-11.8738, -10.1419, 7.5075], [-11.8993, -0.8001, -3.2097], [-11.7636, -10.1263, 11.7864], [-11.8414, -0.7797, 1.0992], [-1.6139, -10.1464, 7.5005], [-11.75, -0.8048, 5.3756], [-10.0906, -4.7191, 3.232], [-10.1336, -6.2411, 1.0779], [-9.9869, -4.7018, 7.4757], [-9.8759, -6.3392, 5.4261], [-10.1161, -4.6699, 11.734], [-9.9135, -6.2812, 9.5596], [-8.3445, -10.3808, 7.5822], [-8.2544, -0.7999, -3.1887], [-8.4791, -10.1276, 11.7784], [-8.2954, -0.863, 1.1282], [-18.5908, -10.0993, 7.4958], [-8.4885, -0.7381, 5.3704], [-6.658, -4.5862, 3.1377], [-6.6937, -6.2123, 1.0596], [-6.809, -4.6476, 7.4655], [-6.5503, -5.9849, 5.2514], [-16.8594, -4.7233, 3.1847], [-6.9962, -6.2692, 9.493], [-5.3801, -10.0408, 7.4185], [-5.268, -0.7775, -3.1795], [-5.0407, -10.1105, 11.7596], [-5.3131, -0.7536, 1.0155], [-15.1174, -10.1345, 7.4926], [-15.0918, -0.7449, -3.189], [-3.3554, -4.664, 3.1769], [-13.4924, -6.2126, 9.5929], [-13.4114, -4.6907, -1.0553], [-3.336, -6.2354, 5.322], [-13.4611, -4.6489, 3.2084], [-13.3713, -6.247, 1.0948], [-11.8953, -10.1369, 3.1852], [-1.6627, -0.807, 1.0569], [-10.1178, -4.672, -1.073], [-10.1421, -6.1996, -3.2129], [-8.1711, -10.0295, 3.3389], [-18.5356, -0.7041, 1.0939], [-6.7721, -2.078, -1.0734], [-16.855, -9.2006, 5.3535], [-5.0545, -7.1843, 3.1933], [-15.1872, -3.7801, 1.0422], [-3.5111, -1.6321, -1.0834], [-13.4844, -9.1121, 5.3567], [-11.781, -7.1727, 7.4562], [-11.7902, -3.7007, -3.2149], [-11.7696, -7.1837, 11.6977], [-11.7572, -3.6901, 1.0859], [-11.7865, -7.2238, -1.0844], [-11.7383, -3.7814, 5.3777], [-10.0874, -1.7705, 3.1956], [-10.0798, -9.1687, 1.1668], [-10.0646, -1.7753, 7.5027], [-10.1413, -9.3161, 5.3556], [-10.0591, -1.6614, -5.2803], [-10.0712, -9.2374, 9.5696], [-7.4927, -8.25, 6.2398], [-8.4075, -3.7413, -3.2235], [-8.4216, -7.1906, 11.8374], [-8.4233, -3.7562, 1.0592], [-8.4266, -7.1673, -1.0776], [-8.3967, -3.6392, 5.2718], [-6.7356, -1.6872, 3.3397], [-16.8412, -9.151, 9.5473], [-16.8575, -1.6739, -1.0648], [-16.8474, -1.8312, 3.0885], [-6.8022, -9.1011, 9.7054], [-5.0066, -7.0981, 7.5171], [-15.1985, -3.6821, 5.3337], [-15.2, -7.1698, 3.1101], [-5.0498, -3.6586, 1.0009], [-15.1544, -7.2164, 7.4855], [-4.995, -3.6561, 5.3741], [-3.447, -1.7366, 3.1126], [-13.5119, -9.1543, 9.696], [-13.5011, -1.7872, -1.034], [-3.4255, -9.2366, 5.4046], [-13.5526, -1.6767, 3.2996], [-3.4548, -9.2357, 9.5261], [-11.7541, -7.1973, 3.2864], [-11.7596, -3.7582, 9.5603], [-10.0686, -1.7343, -1.0774], [-10.1179, -9.1161, 13.9076], [-8.3462, -7.1303, 3.1772], [-8.4267, -3.613, 9.6676]]}}}}, "for reference, copper's vacancy, calculated alike": {"migration barrier, eV": {"r²SCAN": 0.81, "PBEsol": 0.82, "RPBE": 0.69}, "activation energy, with its formation, eV": {"r²SCAN": 1.96, "PBEsol": 2.07, "RPBE": 1.68}}, "doubts": ["Some of these results are doubtful; see the notes after them."], "notes_on_the_results": {"doubts": ["The potential's search left paths untried or unsettled that might be lower.", "The search found other magnetic states, lower by up to 0.04 eV in r²SCAN. Their energies are used, but their structures weren't relaxed again. r²SCAN tends to overstate metals' magnetism."]}, "run_times": ["r²SCAN relaxation of the crystal, and its stresses in each functional, in our DFT code (4 atoms): 116 s on 16 vCPUs (AMD EPYC).", "r²SCAN relaxation in our DFT code (96 atoms): 16 s on 16 vCPUs (AMD EPYC).", "r²SCAN single point, with a search for lower electronic states, in our DFT code (96 atoms): 245 s on 16 vCPUs (AMD EPYC).", "PBEsol single point, with a search for lower electronic states, in our DFT code (96 atoms): 162 s on 16 vCPUs (AMD EPYC).", "RPBE single point, with a search for lower electronic states, in our DFT code (96 atoms): 131 s on 16 vCPUs (AMD EPYC).", "r²SCAN vibrations in our DFT code, 7 runs (95 to 96 atoms): 10 to 388 s each on one H200.", "search for forms and paths on a learned potential (95 atoms): 4,917 s on 16 vCPUs (AMD EPYC).", "r²SCAN single points on proposed structures in our DFT code, 10 runs (95 atoms): 56 to 215 s each on 16 vCPUs (AMD EPYC).", "r²SCAN relaxation in our DFT code, 17 runs (95 atoms): 7 to 16 s each on one H200.", "r²SCAN climbing-image elastic band in our DFT code, 18 runs (95 atoms): 15 to 25 s each on one H200.", "r²SCAN single point, with a search for lower electronic states, in our DFT code, 35 runs (95 atoms): 16 to 47 s each on one H200.", "PBEsol single point, with a search for lower electronic states, in our DFT code, 35 runs (95 atoms): 11 to 27 s each on one H200.", "RPBE single point, with a search for lower electronic states, in our DFT code, 35 runs (95 atoms): 12 to 25 s each on one H200."]}